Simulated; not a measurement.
{"series": "Co clusters on bare RuAl(110)", "what_changes": "the number of atoms", "about": "These values are gathered from the members' own records, and the series may have further members that aren't given here. A pair of members is compared in the methods that have both. The methods disagree on it if two put it in opposite orders, each by more than any stated margin, and it's otherwise too close to tell if one is within that margin. Signs are counted likewise. A percentage is null where the mean size is within the margin. Agreement between methods doesn't show that they're right.", "quantities": [{"quantity": "binding of the last atom, against a lone adatom, in eV", "methods_and_checks": ["Slab DFT in our DFT code, on the lowest flat and heaped clusters that a search with learned potentials and DFT found. Each semilocal method relaxed those, and any hybrid's or VASP's values are single points. A positive binding is a gain. One that breaks or much stretches a bond of the slab counts as reacted, and is used only where no other was found, or where most clusters react. A cluster is heaped if an atom sits on top of others, or stands over 1.2 Å above one and clearly further from the slab, so an upright one counts. Any other is called flat, and can be tilted, puckered or even three-dimensional. Either may be a saddle. This method missed our own marks against measurements. In r²SCAN+rVV10, dimers' binding on metals had a median error of 47% (0.09 eV; always guessing the measured median gives 34%), too strong in 6 of 14, with the right sign in 10 of 11 changes over 0.1 eV. Lone atoms' binding, nearly all on metals, had a median error of 26% (0.53 eV; always guessing the measured median gives 15%), too strong in 21 of 26, with the right sign in 48 of 62 changes over 0.1 eV. Whether the flat cluster of six is the lower gave the observed wetting in 50 of 59 pairs, and wrongly said 'wets' in 9 and 'does not wet' in 0, while guessing that metals alone are wetted gets 50. No nitride, silica or passivated face was among these. The search can miss a form's lowest cluster, and the slab, its mesh or a sheet's cell can be too small. A search of twice the effort from another seed, on 25 random pairs whose surface mostly stays intact, ended over 0.1 eV lower for 8 of 129 structures and as much higher for 1 (by at most 1.2 eV, or 11% of that one's binding against free atoms). It found 6 forms that the first hadn't, and missed 3. With a denser mesh (and a metal one layer thicker) or a wider sheet, the binding per atom of 12 clusters of four against free atoms moved by at most 0.09 eV (2%). Heaped less flat moved by at most 0.11 eV (10% of its mean size), but for one case whose new search missed the lowest heap, by 2.0 eV."], "members": [{"member": "2 atoms", "note": "Its own record lists doubts.", "PBEsol": -0.02, "RPBE": 0.06}, {"member": "3 atoms", "note": "Its own record lists doubts.", "PBEsol": 0.42, "r²SCAN+rVV10": 0.49, "RPBE": 0.37}, {"member": "4 atoms", "note": "Its own record lists doubts.", "PBEsol": 0.69, "r²SCAN+rVV10": 0.63, "RPBE": 0.67}, {"member": "5 atoms", "note": "Its own record lists doubts.", "PBEsol": 0.53, "r²SCAN+rVV10": 0.54, "RPBE": 0.45}, {"member": "6 atoms", "note": "Its own record lists doubts.", "PBEsol": 0.55, "r²SCAN+rVV10": 0.62, "RPBE": 0.51}]}, {"quantity": "energy per atom over the bulk metal, in eV", "methods_and_checks": ["Slab DFT in our DFT code, on the lowest flat and heaped clusters that a search with learned potentials and DFT found. Each semilocal method relaxed those, and any hybrid's or VASP's values are single points. A positive binding is a gain. One that breaks or much stretches a bond of the slab counts as reacted, and is used only where no other was found, or where most clusters react. A cluster is heaped if an atom sits on top of others, or stands over 1.2 Å above one and clearly further from the slab, so an upright one counts. Any other is called flat, and can be tilted, puckered or even three-dimensional. Either may be a saddle. This method missed our own marks against measurements. In r²SCAN+rVV10, dimers' binding on metals had a median error of 47% (0.09 eV; always guessing the measured median gives 34%), too strong in 6 of 14, with the right sign in 10 of 11 changes over 0.1 eV. Lone atoms' binding, nearly all on metals, had a median error of 26% (0.53 eV; always guessing the measured median gives 15%), too strong in 21 of 26, with the right sign in 48 of 62 changes over 0.1 eV. Whether the flat cluster of six is the lower gave the observed wetting in 50 of 59 pairs, and wrongly said 'wets' in 9 and 'does not wet' in 0, while guessing that metals alone are wetted gets 50. No nitride, silica or passivated face was among these. The search can miss a form's lowest cluster, and the slab, its mesh or a sheet's cell can be too small. A search of twice the effort from another seed, on 25 random pairs whose surface mostly stays intact, ended over 0.1 eV lower for 8 of 129 structures and as much higher for 1 (by at most 1.2 eV, or 11% of that one's binding against free atoms). It found 6 forms that the first hadn't, and missed 3. With a denser mesh (and a metal one layer thicker) or a wider sheet, the binding per atom of 12 clusters of four against free atoms moved by at most 0.09 eV (2%). Heaped less flat moved by at most 0.11 eV (10% of its mean size), but for one case whose new search missed the lowest heap, by 2.0 eV."], "members": [{"member": "2 atoms", "note": "Its own record lists doubts.", "PBEsol": 1.11, "r²SCAN+rVV10": 0.91, "RPBE": 0.88}, {"member": "3 atoms", "note": "Its own record lists doubts.", "PBEsol": 0.97, "r²SCAN+rVV10": 0.74, "RPBE": 0.76}, {"member": "4 atoms", "note": "Its own record lists doubts.", "PBEsol": 0.83, "r²SCAN+rVV10": 0.62, "RPBE": 0.63}, {"member": "5 atoms", "note": "Its own record lists doubts.", "PBEsol": 0.78, "r²SCAN+rVV10": 0.57, "RPBE": 0.6}, {"member": "6 atoms", "note": "Its own record lists doubts.", "PBEsol": 0.74, "r²SCAN+rVV10": 0.52, "RPBE": 0.56}], "agreement": {"margin": 0.04, "r²SCAN+rVV10 against PBEsol": {"on_each_member's_sign": {"agree": 5, "disagree": 0}, "on_each_pair's_order": {"agree": 9, "disagree": 0, "too_close_to_tell": 1}, "mean_difference": -0.214, "mean_absolute_difference_as_percent_of_the_mean_size": 24.2, "mean_absolute_difference_in_changes_between_members_as_percent_of_their_mean_size": 7.5}, "RPBE against PBEsol": {"on_each_member's_sign": {"agree": 5, "disagree": 0}, "on_each_pair's_order": {"agree": 8, "disagree": 0, "too_close_to_tell": 2}, "mean_difference": -0.2, "mean_absolute_difference_as_percent_of_the_mean_size": 22.6, "mean_absolute_difference_in_changes_between_members_as_percent_of_their_mean_size": 14.0}}}, {"quantity": "heaped less flat, for the whole cluster (positive if flat is lower), in eV", "methods_and_checks": ["Slab DFT in our DFT code, on the lowest flat and heaped clusters that a search with learned potentials and DFT found. Each semilocal method relaxed those, and any hybrid's or VASP's values are single points. A positive binding is a gain. One that breaks or much stretches a bond of the slab counts as reacted, and is used only where no other was found, or where most clusters react. A cluster is heaped if an atom sits on top of others, or stands over 1.2 Å above one and clearly further from the slab, so an upright one counts. Any other is called flat, and can be tilted, puckered or even three-dimensional. Either may be a saddle. This method missed our own marks against measurements. In r²SCAN+rVV10, dimers' binding on metals had a median error of 47% (0.09 eV; always guessing the measured median gives 34%), too strong in 6 of 14, with the right sign in 10 of 11 changes over 0.1 eV. Lone atoms' binding, nearly all on metals, had a median error of 26% (0.53 eV; always guessing the measured median gives 15%), too strong in 21 of 26, with the right sign in 48 of 62 changes over 0.1 eV. Whether the flat cluster of six is the lower gave the observed wetting in 50 of 59 pairs, and wrongly said 'wets' in 9 and 'does not wet' in 0, while guessing that metals alone are wetted gets 50. No nitride, silica or passivated face was among these. The search can miss a form's lowest cluster, and the slab, its mesh or a sheet's cell can be too small. A search of twice the effort from another seed, on 25 random pairs whose surface mostly stays intact, ended over 0.1 eV lower for 8 of 129 structures and as much higher for 1 (by at most 1.2 eV, or 11% of that one's binding against free atoms). It found 6 forms that the first hadn't, and missed 3. With a denser mesh (and a metal one layer thicker) or a wider sheet, the binding per atom of 12 clusters of four against free atoms moved by at most 0.09 eV (2%). Heaped less flat moved by at most 0.11 eV (10% of its mean size), but for one case whose new search missed the lowest heap, by 2.0 eV."], "members": [{"member": "4 atoms", "note": "Its own record lists doubts.", "PBEsol": 1.19, "r²SCAN+rVV10": 1.46, "RPBE": 1.11}, {"member": "5 atoms", "note": "Its own record lists doubts.", "PBEsol": 0.74, "r²SCAN+rVV10": 1.03, "RPBE": 0.59}, {"member": "6 atoms", "note": "Its own record lists doubts.", "PBEsol": 0.59, "RPBE": 0.55}], "agreement": {"RPBE against PBEsol": {"on_each_member's_sign": {"agree": 3, "disagree": 0}, "on_each_pair's_order": {"agree": 2, "disagree": 0, "too_close_to_tell": 1}, "mean_difference": -0.09, "mean_absolute_difference_as_percent_of_the_mean_size": 10.7, "mean_absolute_difference_in_changes_between_members_as_percent_of_their_mean_size": 18.3}, "r²SCAN+rVV10 against PBEsol": {"on_each_member's_sign": {"agree": 2, "disagree": 0}, "on_each_pair's_order": {"agree": 1, "disagree": 0}, "mean_difference": 0.28, "mean_absolute_difference_as_percent_of_the_mean_size": 29.0, "mean_absolute_difference_in_changes_between_members_as_percent_of_their_mean_size": 4.4}}}]}